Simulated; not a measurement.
{"series": "Adsorption of CHx on Si(111), with one H on each top Si atom", "what_changes": "the number of H", "about": "These values are gathered from the members' own records, and the series may have further members that aren't given here. A pair of members is compared in the methods that have both. The methods disagree on it if two put it in opposite orders, each by more than any stated margin, and it's otherwise too close to tell if one is within that margin. Signs are counted likewise. A percentage is null where the mean size is within the margin. Agreement between methods doesn't show that they're right.", "quantities": [{"quantity": "adsorption energy, in eV", "methods_and_checks": ["Plane-wave PAW DFT, with one adsorbate in a periodic slab's cell. A learned potential proposed the poses, r²SCAN+rVV10 relaxed the best, and the other functionals took its lowest structure, which they relaxed again on metals and left as it was elsewhere, so another form may be lower in them. Each value is for the lowest structure found in which the adsorbate stays whole, counted from the clean slab and the free adsorbate, and is negative for binding. A member that reacted in every start, or in effect in its lowest structure, is missing. Reactions weren't searched for and no barrier was calculated, so a member with no remark on a lower product may be only metastable too. Members can also differ in their cell, as each one's coverage shows, and unlike surfaces in their slab's thickness and in how fully they're ended."], "members": [{"member": "CH3", "note": "0.9 per nm²; C bonded to the surface's Si at 1.89 Å, with 1 Si–Si bond of the slab opened; the search also met a lower product of a reaction, at -1.28 eV in r²SCAN+rVV10; its class is unchecked against measurements", "r²SCAN+rVV10": -0.48, "rev-vdW-DF2": -0.63, "RPBE-D3": -0.52, "HSE06-D3": -0.62, "ωB97M-V": -0.57}, {"member": "CH4", "note": "0.9 per nm²; no bond to the surface; its class is unchecked against measurements", "r²SCAN+rVV10": -0.08, "rev-vdW-DF2": -0.09, "RPBE-D3": -0.1, "HSE06-D3": -0.12, "ωB97M-V": -0.11}], "agreement": {"margin": 0.05, "all methods": {"on_each_member's_sign": {"agree": 2, "disagree": 0}, "on_each_pair's_order": {"agree": 1, "disagree": 0}}, "rev-vdW-DF2 against r²SCAN+rVV10": {"on_each_member's_sign": {"agree": 2, "disagree": 0}, "on_each_pair's_order": {"agree": 1, "disagree": 0}, "mean_difference": -0.08, "mean_absolute_difference_as_percent_of_the_mean_size": 28.6, "mean_absolute_difference_in_changes_between_members_as_percent_of_their_mean_size": 35.0}, "RPBE-D3 against r²SCAN+rVV10": {"on_each_member's_sign": {"agree": 2, "disagree": 0}, "on_each_pair's_order": {"agree": 1, "disagree": 0}, "mean_difference": -0.03, "mean_absolute_difference_as_percent_of_the_mean_size": 10.7, "mean_absolute_difference_in_changes_between_members_as_percent_of_their_mean_size": 5.0}, "HSE06-D3 against r²SCAN+rVV10": {"on_each_member's_sign": {"agree": 2, "disagree": 0}, "on_each_pair's_order": {"agree": 1, "disagree": 0}, "mean_difference": -0.09, "mean_absolute_difference_as_percent_of_the_mean_size": 32.1, "mean_absolute_difference_in_changes_between_members_as_percent_of_their_mean_size": 25.0}, "ωB97M-V against r²SCAN+rVV10": {"on_each_member's_sign": {"agree": 2, "disagree": 0}, "on_each_pair's_order": {"agree": 1, "disagree": 0}, "mean_difference": -0.06, "mean_absolute_difference_as_percent_of_the_mean_size": 21.4, "mean_absolute_difference_in_changes_between_members_as_percent_of_their_mean_size": 15.0}}}]}